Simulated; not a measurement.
{"formula": "Sr7Al3N2", "space_group": "Cmmm", "property": "plasma frequency and Fermi velocity", "method": {"name": "r²SCAN", "program": "The DFT code and BoltzTraP2 26.3.1", "known_error": "In our tests on 28 metals, its plasma frequencies missed the measured ones by 13% in the median and were mostly too high, most of all in the magnets Fe and FeSn, at 1.7 and 2.6 times the measured."}, "notes": ["BoltzTraP2 interpolated the bands from 1600 irreducible k-points. The sums over the Fermi surface are at 300 K, without spin–orbit coupling. The plasma frequency is Drude's, unscreened. All electrons are taken to have one mean free path λ, which isn't calculated. Correlations that make electrons heavier are left out.", "These are the figures of the magnetic order that is given, and can change much with that order.", "The remaining notes are on the crystal's structure and ground state.", "r²SCAN can give a metal moments that are too large, or that the real one lacks, and can choose the wrong order."], "caution": "The crystal's structure or ground state is in some doubt; see the notes after the results.", "structure": {"cell": {"a": 5.069, "b": 25.958, "c": 5.332}, "sites": [["Sr", "2a", 0, 0, 0], ["Sr", "4i", 0, 0.1985, 0], ["Sr", "4i", 0, 0.4021, 0], ["Sr", "4j", 0, 0.1037, 0.5], ["Al", "2c", 0.5, 0, 0.5], ["Al", "4j", 0, 0.2808, 0.5], ["N", "4i", 0, 0.104, 0]], "relaxed_in": "r²SCAN", "starting_structure": "a guess, made by putting other elements into a structure that a learned potential had relaxed, and scaling its cell"}, "values": {"plasma_frequency_eV": 1.93, "rms_fermi_velocity_1e5_m_per_s": 2.97, "resistivity_times_mean_free_path_1e-16_ohm_m2": 41.5, "lowest_plasma_frequency_eV": 1.61, "highest_plasma_frequency_eV": 2.19, "resistivity_times_mean_free_path_along_best_axis_1e-16_ohm_m2": 32.2, "resistivity_times_mean_free_path_along_worst_axis_1e-16_ohm_m2": 51.4}, "ground_state": {"method": "r²SCAN", "program": "dft", "energy_above_hull_meV_per_atom": 182, "magnetic_order": "antiferromagnetic"}, "notes_on_the_results": {"notes": ["The plasma frequency is 2.19 eV along c, 1.95 along b and 1.61 along a, with a root mean square of 1.93. On their own k-mesh, these sums have 0.47 states per eV and atom at the Fermi level.", "The resistivity times λ is 32.2 × 10⁻¹⁶ Ω m² along c, 45.8 along b and 51.4 along a, with a harmonic mean of 41.5.", "The remaining notes are on the crystal's structure and ground state.", "In its magnetic order, a distortion shifts atoms by up to 0.01 Å, which is averaged out in the structure that is given."]}, "run_times": {"this_property": ["r²SCAN single point with band energies, 11 runs (24 atoms, 120 k-points, spin-polarised): from 48 s (bands at 39 k-points) to 3.4 min (bands at 320 k-points) on 16 vCPUs (AMD EPYC), summing to 25 min.", "BoltzTraP2, band interpolation and Boltzmann transport, 5 runs (24 atoms, 20 bands): from 3 s (39 irreducible k-points) to 16 s (1,600 irreducible k-points) on 4 vCPUs (AMD EPYC), summing to 33 s.", "Together these used 6.6 vCPU-hours."]}}